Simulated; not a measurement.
{"material": "Pnma NiGe(101) on Pnma SnSe(100)", "family": "metals on semiconductors and insulators", "design": {"substrate": "SnSe", "film": "NiGe", "fit": 1}, "method": "One abrupt interface between two stoichiometric slabs in vacuum, at 0 K, with the film strained to the substrate. Indices are on the axes of each space group's standard setting. Each crystal was relaxed beforehand in r²SCAN+rVV10 in VASP. The learned potential PET-MAD ranked its faces and endings, and with D3 chose the arrangement, and but for magnetic metals and some other magnets set the film's thinning and inner displacements and each slab's far face, which DFT holds as they are. r²SCAN+rVV10 in our DFT code (PAW, 480 eV, dipole correction) relaxed up to 6 Å on each side of the interface, and the same atoms of each slab alone, for up to three pairs of endings. The values are those of the pair with the highest work of separation less the cost of its two cuts, which is the potential's less what the bare slabs gain in DFT. Band edges are those of the unstrained bulk crystals in HSE06, plus any spin–orbit shift from r²SCAN in VASP, lined up by the atoms' potentials in each slab's middle, and followed to the interface along any field there.", "check_against_measurements": {"summary": "The barriers were compared with published measurements on 249 pairs, whatever face was measured and with a pair's two barriers related by its measured gap, and were 0.45 eV off for electrons and 0.53 for holes (root mean square), with the largest misses on wide gaps. Their differences between two substrates under one metal beat predicting none, though for electrons only narrowly without the gaps of over 5 eV, but those between two metals on one substrate didn't: they were 0.44 eV off against 0.38, though 70% of those measured at 0.2 eV or more had the right sign. The works were compared with those of 62 pairs, mostly from liquid drops on ceramics or glass and then raised by 28% (the median by which the solid metals' calculated surface energies exceed their liquids' measured surface tensions), and were 0.76 J/m² too high on average, most of all on nitrides, SiC and diamond, and their differences were worse than predicting none (1.04 against 0.54 J/m²). The dipole is unchecked. Where two metals' barriers were calculated to differ by 0.65 eV or more, the measured difference was typically a third of that, so a ranking of metals is the calculation's, and may not hold in real contacts. The 25 electron barriers that were calculated at 0.6 eV or less, with 1.5 eV or more for holes, were 0.5 eV too low on average. About a fifth of the library was added after this comparison: most of its magnets, ordered alloys and semimetals, every crystal of over 24 atoms, and those with Pr, Nd or a noble gas. Eleven electron barriers with those metals, seven of them Cr's, were then 0.77 eV off, or 0.43 without Cr on BN, which was 2.2 eV too low. Three more were stopped unfinished.", "properties": {"electron barrier": {"bar": "missed, with an error in a change of substrate of 0.63 eV, against a bar of 0.40 and 1.31 for predicting no change", "least_change_taken_as_resolved": "0.65 eV"}, "hole barrier": {"bar": "missed, with an error in a change of substrate of 0.80 eV, against a bar of 0.40 and 1.71 for predicting no change", "least_change_taken_as_resolved": "0.8 eV"}}, "failed": {"a barrier's change between two metals on one substrate": "an error of 0.44 eV, against a bar of 0.40 and 0.38 for predicting no change", "work of separation": "an error in a change of 1.04 J/m², against a bar of 0.45 and 0.54 for predicting no change"}}, "known_limit": "Against measurements of liquid metals on crystals with a gap, this method's works of separation did worse than predicting no change. They are those of ideal, clean faces, and can be many times the measured ones, above all on diamond, SiC and nitrides.", "warnings": ["Nothing tests how far the two crystals would react in time, or whether this interface could be grown. Other faces, endings or oxygen contents can give very different values."], "substrate": {"formula": "SnSe", "space_group": "Pnma", "lattice_lengths_A": [11.486, 4.112, 4.608], "face": "(100)", "cells_in_the_ending": 1, "outer_planes_before_relaxing": "Sn, Se at 0.3 Å, Se at 2.7 Å", "on_the_relaxed_bare_face": "each element's outermost atom lies at a depth of 0.0 Å for Sn and 0.3 Å for Se", "hse06_gap_eV": 0.98, "r2scan_rvv10_gap_without_spin_orbit_coupling_eV": 0.84, "spin_orbit_coupling_included": true, "bare_ionisation_energy_eV": 4.73, "bare_electron_affinity_eV": 3.74}, "film": {"formula": "NiGe", "space_group": "Pnma", "lattice_lengths_A": [5.315, 3.426, 5.777], "face": "(101)", "cells_in_the_ending": 1, "outer_planes_before_relaxing": "Ni₂Ge, Ge at 0.8 Å, Ge at 1.6 Å, Ni₂Ge at 2.4 Å", "on_the_relaxed_bare_face": "each element's outermost atom lies at a depth of 0.0 Å for Ge and 0.3 Å for Ni", "note": "The lattice lengths are the unstrained crystal's, and the bare levels the strained film's.", "bare_work_function_eV": 4.69}, "fit": "3 cells of NiGe(101) on 4 of SnSe(100), with [1-1-1] along [010], in 75.8 Å² and 136 atoms; the film is strained by −1.8% and −4.3% in the plane and +1.9% along its normal", "values": {"electron_barrier_eV": 0.3, "hole_barrier_eV": 0.68, "work_of_separation_J_per_m2": 1.06, "shortest_distance_across_A": 2.45, "interface_dipole_eV": 0.64}, "standard_errors": {}, "definitions": {"electron_barrier_eV": "The substrate's conduction edge less the Fermi level.", "hole_barrier_eV": "The Fermi level less the substrate's valence edge.", "work_of_separation_J_per_m2": "The energy to part the interface into two relaxed slabs, with the film still strained.", "shortest_distance_across_A": "The shortest distance between an atom of the substrate and one of the film.", "interface_dipole_eV": "How far joining raises the film's levels against the substrate's, from where a common vacuum level puts them."}, "search": ["the learned potential PET-MAD, with D3's dispersion, relaxed 32 placings of 2 pairs of endings, and has a work of separation of 1.09 J/m² for this one", "SnSe ends, before relaxing and in one cell of its face, in Sn, Se at 0.3 Å, Se at 2.7 Å", "NiGe ends, before relaxing and in one cell of its face, in Ni₂Ge, Ge at 0.8 Å, Ge at 1.6 Å, Ni₂Ge at 2.4 Å"], "other_endings": ["in the same DFT with NiGe ending in Ge, Ni₂Ge at 0.8 Å, Ni₂Ge at 2.3 Å, which ranks 0.23 J/m² behind: electron barrier 0.64 eV, hole barrier 0.34 eV, dipole +0.52 eV and work of separation 0.59 J/m², with a bare work function of 4.91 eV for NiGe and Ge–Sn nearest across (its joined cell's furthest atom, of Ge, moved 0.41 Å)"], "bonding": "shortest distance across 2.45 Å (Ni–Sn, the film's atom first); contacts within 1.17 times their covalent radii and 0.7 Å of both atoms' shortest: Ni–Sn 6.6 per nm² at 2.45–2.95 Å, Ni–Se 5.3 per nm² at 2.47–2.63 Å, Ge–Sn 2.6 per nm² at 2.86–2.87 Å", "structure": {"cell_A": [[-8.224, 0.0, 0.0], [-4.112, -9.216, 0.0], [0.0, 0.0, 48.0]], "symbols": "Sn Se Se Sn Sn Se Se Sn Sn Se Se Sn Sn Se Se Sn Sn Se Se Sn Sn Se Se Sn Sn Se Se Sn Sn Se Se Sn Sn Se Se Sn Sn Se Se Sn Sn Se Se Sn Sn Se Se Sn Sn Se Se Sn Sn Se Se Sn Sn Se Se Sn Sn Se Se Sn Ni Ni Ge Ge Ge Ge Ni Ni Ni Ni Ge Ge Ge Ge Ni Ni Ni Ni Ge Ge Ge Ge Ni Ni Ni Ni Ge Ge Ge Ge Ni Ni Ni Ni Ge Ge Ge Ge Ni Ni Ni Ni Ge Ge Ge Ge Ni Ni Ni Ni Ge Ge Ge Ge Ni Ni Ni Ni Ge Ge Ge Ge Ni Ni Ni Ni Ge Ge Ge Ge Ni Ni", "substrate_atoms": 64, "positions_from_the_learned_potential_A": [[-5.16, -0.48, 7.45], [-7.21, -2.34, 7.76], [-5.16, -0.03, 10.15], [-7.21, -2.8, 10.46], [-5.14, -1.74, 13.22], [-7.2, -4.52, 13.55], [-5.14, -2.22, 15.94], [-7.2, -4.04, 16.28], [-5.14, -0.56, 18.96], [-7.2, -2.39, 19.3], [-5.14, -0.09, 21.68], [-7.2, -2.87, 22.02], [-5.13, -1.56, 24.54], [-7.16, -4.47, 25.08], [-5.2, -1.98, 27.59], [-7.19, -3.88, 27.74], [-1.04, -0.48, 7.45], [-3.1, -2.34, 7.76], [-1.05, -0.03, 10.15], [-3.1, -2.8, 10.46], [-1.03, -1.74, 13.22], [-3.08, -4.52, 13.55], [-1.03, -2.22, 15.94], [-3.08, -4.04, 16.28], [-1.03, -0.56, 18.96], [-3.08, -2.39, 19.3], [-1.03, -0.09, 21.68], [-3.08, -2.87, 22.02], [-1.09, -1.61, 24.61], [-3.09, -4.51, 25.13], [-1.1, -2.05, 27.49], [-3.2, -3.91, 27.78], [-5.16, -5.09, 7.45], [-7.21, -6.95, 7.76], [-5.16, -4.64, 10.15], [-7.21, -7.41, 10.46], [-5.14, -6.35, 13.22], [-7.2, -9.13, 13.55], [-5.14, -6.82, 15.94], [-7.2, -8.65, 16.28], [-5.14, -5.17, 18.96], [-7.2, -7.0, 19.3], [-5.14, -4.7, 21.68], [-7.2, -7.48, 22.02], [-5.13, -6.38, 24.83], [-7.21, -9.01, 24.96], [-5.15, -6.86, 27.66], [-7.13, -8.81, 27.93], [-9.27, -5.09, 7.45], [-3.1, -6.95, 7.76], [-9.27, -4.64, 10.15], [-11.33, -7.41, 10.46], [-9.25, -6.35, 13.22], [-11.31, -9.13, 13.55], [-9.25, -6.82, 15.94], [-11.31, -8.65, 16.28], [-9.25, -5.17, 18.96], [-11.31, -7.0, 19.3], [-9.25, -4.7, 21.68], [-11.31, -7.48, 22.02], [-9.19, -6.31, 24.76], [-11.33, -9.02, 24.8], [-9.17, -6.75, 27.63], [-11.23, -8.63, 27.59], [-2.32, -1.08, 40.3], [-9.14, -7.24, 40.23], [-8.51, -2.0, 40.55], [-4.33, -0.18, 39.67], [-5.92, -8.69, 38.77], [-7.28, -0.7, 38.14], [-1.17, -1.6, 37.89], [-7.95, -7.78, 37.88], [-7.39, -2.5, 36.47], [-5.94, -8.68, 36.41], [-3.96, -0.35, 36.3], [-1.18, -1.59, 35.58], [-6.84, -0.9, 34.82], [-6.82, -8.29, 34.12], [-8.96, -9.17, 33.93], [-4.76, -9.21, 33.92], [-2.8, -0.85, 32.51], [-6.82, -0.89, 32.48], [-8.96, -1.77, 32.27], [-8.93, -9.16, 31.53], [-6.42, -8.46, 30.79], [-7.65, -0.53, 30.17], [-1.55, -1.37, 29.96], [-8.43, -7.5, 29.94], [-3.69, -4.16, 40.3], [-6.4, -1.1, 40.23], [-9.88, -5.07, 40.55], [-5.7, -3.25, 39.67], [-3.18, -2.54, 38.77], [-8.65, -3.77, 38.14], [-2.54, -4.67, 37.89], [-5.21, -1.63, 37.88], [-8.76, -5.57, 36.47], [-3.19, -2.53, 36.41], [-5.33, -3.42, 36.3], [-2.55, -4.67, 35.58], [-8.2, -3.97, 34.83], [-4.07, -2.13, 34.1], [-6.19, -3.01, 33.95], [-2.0, -3.04, 33.93], [-4.18, -3.92, 32.5], [-8.19, -3.96, 32.51], [-10.34, -4.87, 32.38], [-6.18, -3.01, 31.58], [-3.6, -2.29, 30.78], [-9.12, -3.6, 30.25], [-3.01, -4.47, 30.2], [-5.6, -1.45, 29.93], [-5.06, -7.23, 40.3], [-7.77, -4.17, 40.23], [-11.25, -8.14, 40.55], [-7.07, -6.32, 39.67], [-4.55, -5.62, 38.77], [-10.02, -6.85, 38.14], [-3.91, -7.75, 37.89], [-6.58, -4.71, 37.88], [-10.13, -8.64, 36.47], [-4.56, -5.61, 36.41], [-6.7, -6.49, 36.3], [-3.92, -7.74, 35.58], [-9.59, -7.05, 34.83], [-5.46, -5.2, 34.09], [-7.59, -6.11, 33.98], [-3.4, -6.15, 33.93], [-5.57, -7.01, 32.51], [-9.61, -7.08, 32.5], [-11.75, -7.94, 32.27], [-7.61, -6.13, 31.64], [-5.08, -5.4, 30.74], [-10.52, -6.63, 30.21], [-4.39, -7.57, 30.02], [-7.1, -4.54, 30.1]], "relaxed_positions_A": [[-5.16, -0.48, 7.45], [-7.21, -2.34, 7.76], [-5.16, -0.03, 10.15], [-7.21, -2.8, 10.46], [-5.14, -1.74, 13.22], [-7.2, -4.52, 13.55], [-5.14, -2.22, 15.94], [-7.2, -4.04, 16.28], [-5.14, -0.56, 18.96], [-7.2, -2.39, 19.3], [-5.14, -0.09, 21.68], [-7.2, -2.87, 22.02], [-5.12, -1.59, 24.61], [-7.2, -4.51, 25.16], [-5.15, -2.03, 27.6], [-7.12, -3.89, 27.78], [-1.04, -0.48, 7.45], [-3.1, -2.34, 7.76], [-1.05, -0.03, 10.15], [-3.1, -2.8, 10.46], [-1.03, -1.74, 13.22], [-3.08, -4.52, 13.55], [-1.03, -2.22, 15.94], [-3.08, -4.04, 16.28], [-1.03, -0.56, 18.96], [-3.08, -2.39, 19.3], [-1.03, -0.09, 21.68], [-3.08, -2.87, 22.02], [-1.1, -1.64, 24.61], [-3.13, -4.57, 25.1], [-1.05, -2.14, 27.46], [-3.13, -4.02, 27.78], [-5.16, -5.09, 7.45], [-7.21, -6.95, 7.76], [-5.16, -4.64, 10.15], [-7.21, -7.41, 10.46], [-5.14, -6.35, 13.22], [-7.2, -9.13, 13.55], [-5.14, -6.82, 15.94], [-7.2, -8.65, 16.28], [-5.14, -5.17, 18.96], [-7.2, -7.0, 19.3], [-5.14, -4.7, 21.68], [-7.2, -7.48, 22.02], [-5.18, -6.42, 24.84], [-7.22, -9.04, 24.98], [-5.21, -6.88, 27.64], [-7.16, -8.9, 28.06], [-9.27, -5.09, 7.45], [-3.1, -6.95, 7.76], [-9.27, -4.64, 10.15], [-11.33, -7.41, 10.46], [-9.25, -6.35, 13.22], [-11.31, -9.13, 13.55], [-9.25, -6.82, 15.94], [-11.31, -8.65, 16.28], [-9.25, -5.17, 18.96], [-11.31, -7.0, 19.3], [-9.25, -4.7, 21.68], [-11.31, -7.48, 22.02], [-9.23, -6.34, 24.78], [-11.34, -9.05, 24.82], [-9.23, -6.73, 27.62], [-11.25, -8.58, 27.6], [-2.28, -1.08, 40.33], [-9.1, -7.24, 40.26], [-8.47, -2.0, 40.58], [-4.29, -0.18, 39.7], [-5.88, -8.69, 38.8], [-7.24, -0.7, 38.17], [-1.13, -1.6, 37.92], [-7.91, -7.78, 37.91], [-7.35, -2.5, 36.5], [-5.9, -8.68, 36.44], [-3.92, -0.35, 36.33], [-1.14, -1.59, 35.61], [-6.83, -0.89, 34.84], [-6.79, -8.28, 34.17], [-8.94, -9.16, 33.97], [-4.74, -9.2, 33.93], [-2.77, -0.84, 32.55], [-6.8, -0.9, 32.5], [-8.95, -1.77, 32.26], [-8.88, -9.16, 31.56], [-6.39, -8.48, 30.79], [-7.64, -0.54, 30.16], [-1.52, -1.39, 29.9], [-8.43, -7.5, 29.96], [-3.65, -4.16, 40.33], [-6.36, -1.1, 40.26], [-9.84, -5.07, 40.58], [-5.66, -3.25, 39.7], [-3.14, -2.55, 38.8], [-8.61, -3.77, 38.17], [-2.5, -4.67, 37.92], [-5.17, -1.63, 37.91], [-8.72, -5.57, 36.5], [-3.15, -2.53, 36.44], [-5.29, -3.42, 36.33], [-2.51, -4.67, 35.61], [-8.18, -3.95, 34.85], [-4.04, -2.12, 34.15], [-6.17, -3.01, 33.96], [-1.98, -3.03, 33.94], [-4.14, -3.91, 32.52], [-8.16, -3.96, 32.53], [-10.3, -4.86, 32.4], [-6.12, -3.02, 31.59], [-3.58, -2.26, 30.76], [-9.1, -3.59, 30.29], [-2.99, -4.44, 30.24], [-5.59, -1.41, 29.95], [-5.02, -7.23, 40.33], [-7.73, -4.17, 40.26], [-11.21, -8.14, 40.58], [-7.03, -6.32, 39.7], [-4.51, -5.62, 38.8], [-9.98, -6.85, 38.17], [-3.87, -7.75, 37.92], [-6.54, -4.71, 37.91], [-10.09, -8.64, 36.5], [-4.53, -5.61, 36.44], [-6.66, -6.49, 36.33], [-3.88, -7.74, 35.61], [-9.57, -7.04, 34.85], [-5.42, -5.2, 34.13], [-7.57, -6.1, 34.0], [-3.38, -6.14, 33.94], [-5.53, -7.01, 32.53], [-9.59, -7.07, 32.52], [-11.72, -7.95, 32.28], [-7.57, -6.15, 31.66], [-5.04, -5.4, 30.72], [-10.5, -6.6, 30.24], [-4.36, -7.57, 30.03], [-7.09, -4.53, 30.15]], "largest_force_eV_per_A": 0.033}, "run_times": ["structure search with the learned potential PET-MAD and D3 (136 atoms): 208 s on 16 vCPUs (AMD EPYC).", "r²SCAN+rVV10 potentials and edges of a bulk crystal in our DFT code (8 atoms): 18 s on 16 vCPUs (AMD EPYC).", "HSE06 band edges of a bulk crystal in our DFT code (8 atoms): 15 s on 16 vCPUs (AMD EPYC).", "r²SCAN+rVV10 relaxation of a slab in our DFT code, 5 runs (64 to 136 atoms): 128 to 920 s each on 16 vCPUs (Intel Xeon).", "r²SCAN+rVV10 single point of a slab in our DFT code, 2 runs (136 atoms): 221 to 349 s each on 60 vCPUs (AMD EPYC, Intel Xeon).", "r²SCAN+rVV10 single point of a slab in our DFT code, 3 runs (64 to 72 atoms): 103 to 196 s each on 16 vCPUs (Intel Xeon)."]}